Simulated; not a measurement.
{"formula": "AuSiF6", "space_group": "P-1", "property": "magnetic ground state among collinear orders", "method": {"name": "r²SCAN", "program": "dft", "known_error": "On insulators without a U in our tests, it told rightly whether a magnet has a net moment or is an antiferromagnet in 124 of 135, missed measured ordered moments by 0.4 μB on average, and gave an order to 9 of 22 that really have none. Its competing phases and elements may have used any of our builds. Put on one zero, their energies agreed within 0.13 meV per atom in nine of ten, but about one magnetic run in fifty ended in another state."}, "notes": ["The moments are spins alone, and a site's is that within a sphere whose radius is about 0.4 of its atom's shortest bond.", "A label such as F1 counts that element's sites, in the structure's order.", "The values with spin–orbit coupling rest on a further run, with no atom moved and the spins started along c. All the others leave it out.", "With spin–orbit coupling a gap in r²SCAN is usually too narrow, so it needn't be nearer the real one than the gap without."], "caution": "Some of these results are doubtful; see the notes after them.", "structure": {"cell": {"a": 4.813, "b": 5.432, "c": 5.123, "alpha": 66.88, "beta": 89.76, "gamma": 58.04}, "sites": [["Au", "1a", 0, 0, 0], ["Si", "1f", 0.5, 0, 0.5], ["F", "2i", 0.1296, 0.1753, 0.2501], ["F", "2i", 0.2623, 0.1602, 0.7162], ["F", "2i", 0.4837, 0.3345, 0.3256]], "relaxed_in": "r²SCAN", "starting_structure": "a guess, made by putting other elements into a known structure and scaling its cell"}, "values": {"magnetic_order": "antiferromagnetic", "kind_of_order_is_decided_in_this_method": true, "net_moment_μB_per_formula_unit": 0.0, "site_moments_μB": {"Au": [0.62, -0.62], "F1": [0.07, -0.07], "F2": [0.07, -0.07]}, "with_spin_orbit": {"sizes_of_spin_moments_μB": {"Au": 0.59}}, "without_it_on_the_same_k_points": {"sizes_of_spin_moments_μB": {"Au": 0.62}}, "list_of_orders": [{"order": "the ground state's order (spins opposed in none of the Au–Au pairs at 4.81 Å, all at 5.00 Å and all at 5.12 Å)", "energy_meV_per_magnetic_atom": -0.6}, {"order": "spins opposed in none of the Au–Au pairs at 4.81 Å, none at 5.00 Å and all at 5.12 Å", "energy_meV_per_magnetic_atom": -0.6}, {"order": "spins opposed in all of the Au–Au pairs at 4.81 Å, none at 5.00 Å and all at 5.12 Å", "energy_meV_per_magnetic_atom": -0.5}, {"order": "spins opposed in all of the Au–Au pairs at 4.81 Å, all at 5.00 Å and all at 5.12 Å", "energy_meV_per_magnetic_atom": -0.4}, {"order": "parallel spins", "energy_meV_per_magnetic_atom": 0}]}, "ground_state": {"method": "r²SCAN", "program": "dft", "energy_above_hull_meV_per_atom": 54}, "notes_on_the_results": {"notes": ["By their coarse meshes of k-points, the list's energies can be several meV off.", "The lowest orders that were compared lie within 1 meV per magnetic atom of each other, so in this method the crystal would order only below about 10 K, if at all, unless other pairs of spins couple more strongly.", "In r²SCAN+rVV10 the crystal comes out ferromagnetic instead.", "The crystal's relaxation moved far from the starting structure.", "Spins are parallel out to 4.81 Å, and opposed in all of the Au–Au pairs at 5.00 Å and in all at 5.12 Å. The spins form alternating (011) layers, 4.1 Å apart.", "This is the lowest state found from 13 collinear starts. The list's distances and energies, per Au, are from rougher runs with fewer k-points, on the structure relaxed from parallel spins. With the full k-points, and relaxed only where that promised a gain, this state lies 0.6 meV per Au below parallel spins. Relaxing this order promised next to no gain, so its structure is the one to which the parallel start relaxed. The list leaves out further states, from 0.0 up.", "Without a U, the gap in r²SCAN of a compound with moments on an open d shell can be several times too narrow."]}}